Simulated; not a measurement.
{"formula": "K2GeO2", "space_group": "P-1", "property": "effective masses", "method": {"name": "r²SCAN without spin–orbit coupling or phonons, as the bare bands' conductivity masses, averaged over each edge's carriers at 300 K", "program": "The DFT code and BoltzTraP2 26.3.1", "known_error": "In our tests against HSE06 with spin–orbit coupling, r²SCAN's mean masses were 8% off for the electrons of 12 semiconductors and 13% off for the holes of nine, which were mostly too light."}, "notes": ["A carrier's mass is the harmonic mean over directions.", "The distance to the next band is the least at one k-point, among the states within 0.1 eV of the edge.", "Coordinates of k are in the reciprocal axes of the conventional cell.", "The remaining notes are on the crystal's structure and ground state.", "The gap in r²SCAN is typically 20 to 30% too narrow, by our tests."], "values": {"electron_mass_mₑ": 1.0, "electron_masses_by_direction_mₑ": {"at 7° from [1−1−1]": 0.58, "at 19° from [1−11]": 1.3, "at 19° from [11−1]": 2.5}, "electron_density_of_states_mass_mₑ": 1.2, "effective_density_of_conduction_states_at_300_K_per_cm3": 3.1e+19, "conduction_bottom_at": "zone-boundary point k = (0.5, 0, 0.5)", "distance_to_the_next_conduction_band_eV": 0.67, "hole_mass_mₑ": 2.2, "hole_masses_by_direction_mₑ": {"at 6° from b": 0.94, "at 9° from [1−11]": 5.5, "at 20° from [10−1]": 7.9}, "hole_density_of_states_mass_mₑ": 2.9, "effective_density_of_valence_states_at_300_K_per_cm3": 1.2e+20, "valence_top_at": "zone-boundary point k = (0.5, 0, 0.5)", "distance_to_the_next_valence_band_eV": 0.28}, "structure": {"cell": {"a": 6.84, "b": 7.122, "c": 9.791, "alpha": 74.93, "beta": 72.36, "gamma": 61.99}, "sites": [["K", "2i", 0.0044, 0.2414, 0.0243], ["K", "2i", 0.025, 0.5316, 0.6802], ["K", "2i", 0.4598, 0.4252, 0.3663], ["K", "2i", 0.486, 0.9588, 0.2943], ["Ge", "2i", 0.0621, 0.0485, 0.6083], ["Ge", "2i", 0.4846, 0.6894, 0.0351], ["O", "2i", 0.1863, 0.8219, 0.4883], ["O", "2i", 0.2161, 0.2063, 0.5175], ["O", "2i", 0.3109, 0.398, 0.8555], ["O", "2i", 0.346, 0.4889, 0.1154]], "relaxed_in": "r²SCAN", "starting_structure": "a guess, made by putting other elements into another crystal's structure, and relaxing or resizing it with learned potentials"}, "ground_state": {"method": "r²SCAN", "program": "dft", "energy_above_hull_meV_per_atom": 51, "magnetic_order": "none"}, "run_times": {"this_property": ["r²SCAN single point with band energies, 5 runs (20 atoms, 32 k-points): from 25 s (bands at 262 k-points) to 35 s (bands at 320 k-points) on 16 vCPUs (Intel Xeon), summing to 2.5 min.", "BoltzTraP2, band interpolation and Boltzmann transport (20 atoms, 3 bands, 586 irreducible k-points): 6 s on 4 vCPUs (Intel Xeon).", "Together these used 41 vCPU-minutes."]}}